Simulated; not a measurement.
{"material": "amorphous Si₆₉Ta₂₂Al₉ oxynitride with 19% N", "family": "silicate, aluminate and oxynitride glasses", "design": {"Al": 9, "Mg": 0, "Sr": 0, "La": 0, "Y": 0, "Sc": 0, "Ta": 22, "Ti": 0, "nitrogen": 19}, "nominal_atomic_percent": {"Si": 23.91, "Ta": 7.62, "Al": 3.12, "O": 52.93, "N": 12.42}, "method": "One small cell of this glass, which a learned potential quenched from the melt. r²SCAN in the DFT code relaxed the atoms without spin, in a cell whose volume the potential had set, and HSE06 was run on the result. A gap lies between a cell's highest filled and lowest empty levels at Γ, so tail and defect states count. The formation energy is from the elements' crystals and O₂ and N₂ molecules, with no correction. The quench is many orders of magnitude faster than any real melt's, and the glass has no hydrogen or pores, so a deposited film may be denser or lighter. This composition may crystallise, unmix or lose nitrogen when it is really melted.", "check_against_measurements": "None of these values has been checked against measurements.", "atoms_in_the_cell": {"Al": 2, "N": 10, "O": 41, "Si": 19, "Ta": 6}, "shows_crystalline_order": false, "formation_energy_ev_per_atom": -2.484, "r2scan_gap_ev": 2.675, "hse06_gap_ev": 3.625, "relaxation": {"converged": true, "steps": 7, "energy_change_ev": -0.188, "largest_force_left_ev_per_angstrom": 0.055}, "structure_from_the_learned_potential": {"cubic_cell_side_angstrom": 10.403, "positions_angstrom": {"Al": [[8.028, 5.065, 3.026], [8.481, 9.745, 10.369]], "N": [[2.136, 8.097, 6.41], [2.318, 5.439, 0.38], [8.015, 9.421, 3.379], [6.555, 5.807, 0.031], [9.831, 8.092, 4.771], [2.734, 4.826, 8.024], [4.451, 2.524, 8.105], [4.73, 4.858, 1.904], [1.8, 7.391, 9.195], [7.915, 10.087, 6.19]], "O": [[3.511, 9.039, 4.14], [1.348, 1.09, 0.229], [2.863, 2.875, 6.078], [5.504, 10.174, 2.677], [4.843, 8.493, 6.446], [6.784, 7.416, 8.442], [1.276, 9.971, 8.478], [3.117, 0.335, 2.019], [7.16, 2.413, 7.95], [0.514, 5.71, 5.914], [3.94, 1.151, 4.412], [3.35, 0.435, 6.966], [0.327, 9.577, 2.787], [1.419, 0.781, 5.213], [7.128, 8.798, 0.865], [9.538, 5.66, 10.283], [5.914, 3.251, 10.197], [8.187, 6.617, 2.176], [8.931, 0.404, 1.24], [4.361, 6.665, 9.151], [3.165, 2.818, 1.044], [10.324, 7.913, 7.339], [3.989, 6.59, 4.854], [0.498, 7.268, 1.918], [2.311, 4.616, 2.919], [5.584, 10.351, 8.058], [0.709, 3.179, 4.678], [9.587, 1.266, 3.743], [1.724, 2.263, 8.327], [6.677, 5.267, 4.155], [7.335, 3.974, 1.886], [9.458, 8.246, 10.238], [9.745, 1.235, 8.944], [7.89, 9.919, 8.741], [3.767, 0.628, 9.835], [7.218, 7.812, 5.636], [9.619, 1.835, 6.325], [9.704, 4.958, 3.384], [1.497, 7.063, 4.103], [6.006, 4.806, 8.024], [5.825, 7.648, 2.844]], "Si": [[2.906, 3.262, 7.688], [4.271, 0.837, 8.275], [3.105, 4.384, 1.501], [0.109, 1.727, 4.982], [5.858, 6.152, 8.927], [2.875, 5.966, 9.143], [0.588, 7.366, 5.881], [2.904, 1.309, 5.665], [0.404, 8.062, 3.355], [8.299, 8.849, 4.998], [5.888, 3.261, 8.559], [9.311, 0.021, 2.743], [1.365, 8.456, 7.92], [6.127, 4.388, 0.931], [0.942, 1.05, 9.063], [3.58, 8.093, 5.502], [6.636, 9.04, 2.452], [2.897, 1.24, 0.694], [4.012, 10.355, 3.311]], "Ta": [[0.735, 6.609, 0.211], [5.168, 6.041, 3.494], [8.109, 6.909, 0.402], [8.394, 1.044, 7.563], [6.561, 8.9, 7.198], [0.909, 4.962, 4.202]]}}, "structure_relaxed_by_dft": {"cubic_cell_side_angstrom": 10.403, "positions_angstrom": {"Al": [[8.052, 5.065, 3.044], [8.528, 9.722, 10.38]], "N": [[2.118, 8.095, 6.39], [2.339, 5.425, 0.347], [7.988, 9.446, 3.386], [6.572, 5.799, 0.033], [9.791, 8.122, 4.782], [2.761, 4.857, 7.956], [4.462, 2.533, 8.093], [4.743, 4.869, 1.924], [1.797, 7.371, 9.164], [7.876, 10.073, 6.235]], "O": [[3.533, 9.029, 4.122], [1.348, 1.096, 0.211], [2.887, 2.891, 6.039], [5.492, 10.164, 2.648], [4.816, 8.471, 6.443], [6.832, 7.394, 8.436], [1.302, 9.977, 8.446], [3.097, 0.344, 2.012], [7.166, 2.409, 7.993], [0.508, 5.731, 5.932], [3.953, 1.143, 4.392], [3.371, 0.45, 6.947], [0.295, 9.55, 2.747], [1.443, 0.784, 5.199], [7.16, 8.78, 0.87], [9.549, 5.671, 10.33], [5.899, 3.27, 10.21], [8.183, 6.629, 2.208], [8.911, 0.427, 1.238], [4.383, 6.679, 9.161], [3.155, 2.827, 1.051], [10.312, 7.945, 7.322], [3.986, 6.576, 4.844], [0.49, 7.207, 1.948], [2.3, 4.64, 2.929], [5.577, 10.331, 8.087], [0.646, 3.168, 4.724], [9.59, 1.24, 3.749], [1.77, 2.251, 8.294], [6.687, 5.298, 4.158], [7.371, 3.982, 1.896], [9.488, 8.228, 10.282], [9.774, 1.226, 8.929], [7.903, 9.921, 8.766], [3.749, 0.647, 9.821], [7.142, 7.84, 5.6], [9.61, 1.74, 6.33], [9.722, 4.984, 3.425], [1.428, 7.082, 4.145], [6.002, 4.809, 8.029], [5.808, 7.652, 2.804]], "Si": [[2.928, 3.284, 7.653], [4.272, 0.852, 8.267], [3.099, 4.394, 1.522], [0.107, 1.678, 4.998], [5.88, 6.153, 8.927], [2.898, 5.979, 9.105], [0.569, 7.395, 5.864], [2.926, 1.322, 5.645], [0.356, 8.051, 3.356], [8.257, 8.873, 5.012], [5.886, 3.269, 8.564], [9.295, 0.014, 2.73], [1.353, 8.453, 7.911], [6.151, 4.39, 0.948], [0.976, 1.058, 9.033], [3.558, 8.082, 5.487], [6.636, 9.043, 2.431], [2.888, 1.252, 0.683], [4.008, 10.353, 3.292]], "Ta": [[0.763, 6.606, 0.225], [5.179, 6.06, 3.497], [8.124, 6.89, 0.428], [8.388, 1.025, 7.604], [6.52, 8.878, 7.204], [0.917, 4.931, 4.266]]}}, "run_times": ["a learned potential's quench at 7 K/ps in LAMMPS, 4 melts to a run, 4 runs (398 to 401 atoms): 3,262 to 3,343 s each on 4 vCPUs (Intel Xeon).", "a learned potential's quench of 6 small cells in LAMMPS (78 atoms): 164 s on 4 vCPUs (Intel Xeon).", "r²SCAN relaxation, 6 runs (78 atoms): 30 to 196 s each on 16 vCPUs (AMD EPYC, Intel Xeon).", "r²SCAN single point, 6 runs (78 atoms): 5 to 26 s each on 16 vCPUs (AMD EPYC, Intel Xeon).", "HSE06 single point, 6 runs (78 atoms): 14 to 27 s each on 16 vCPUs (AMD EPYC, Intel Xeon)."]}